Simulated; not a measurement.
{"material": "Pnnm FeAs₂(101) on P-4m2 AlInP₂(100) [zincblende (110)]", "family": "junctions of semiconductors and insulators", "design": {"substrate": "AlInP2", "film": "FeAs2", "fit": 1}, "method": "One abrupt interface between two stoichiometric slabs in vacuum, at 0 K, with the film strained to the substrate. Indices are on the axes of each space group's standard setting. Each crystal was relaxed beforehand in r²SCAN+rVV10 in VASP. The learned potential PET-MAD ranked its faces and endings, and with D3 chose the arrangement, and but for magnetic metals and some other magnets set the film's thinning and inner displacements and each slab's far face, which DFT holds as they are. r²SCAN+rVV10 in our DFT code (PAW, 480 eV, dipole correction) relaxed up to 6 Å on each side of the interface, and the same atoms of each slab alone, for up to three pairs of endings. The values are those of the pair with the highest work of separation less the cost of its two cuts, which is the potential's less what the bare slabs gain in DFT. Band edges are those of the unstrained bulk crystals in HSE06, plus any spin–orbit shift from r²SCAN in VASP, lined up by the atoms' potentials in each slab's middle, and followed to the interface along any field there.", "check_against_measurements": {"summary": "The valence offsets were compared with published measurements on 103 pairs, whatever face was measured, and the conduction offsets on 40, many of them derived from measured gaps. They were 0.91 and 0.93 eV off (root mean square). Half of the valence offsets were within 0.38 eV, but 19 missed by over 1 eV, and the worst by 3.9 eV. Sorted afterwards, those with a face that is said to be made neutral by a partly filled plane, or with a warning of a field, did no better than predicting no change, and those with a gap of over 6 eV were about 1.2 eV off. The work and the dipole are unchecked. About a fifth of the library was added after this comparison: most of its magnets, ordered alloys and semimetals, every crystal of over 24 atoms, and those with Pr, Nd or a noble gas.", "properties": {"valence offset": {"bar": "missed, with a mean error in a change of 0.92 eV, against a bar of 0.35 and 1.76 for predicting no change", "least_change_taken_as_resolved": "0.95 eV"}, "conduction offset": {"bar": "missed, with a mean error in a change of 0.70 eV, against a bar of 0.35 and 1.42 for predicting no change", "least_change_taken_as_resolved": "0.95 eV"}}}, "warnings": ["Under this face, AlInP₂'s ordered cell has planes with unlike shares of In and Al, where a random alloy's are alike. So its bare levels and the values belong to this ordering and ending, and needn't be the alloy's.", "FeAs₂ is taken to have no magnetic order, and so has no spin here, whether or not r²SCAN would give it a moment.", "AlInP₂ is a small ordered cell, which stands for a crystal whose mixed atoms are usually disordered. Its gap and band edges may differ from a random one's by a few tenths of an eV.", "Nothing tests how far the two crystals would react in time, or whether this interface could be grown. Other faces, endings or oxygen contents can give very different values."], "caution": "Some of these results are doubtful; see the notes after them.", "substrate": {"formula": "AlInP2", "space_group": "P-4m2", "lattice_lengths_A": [4.0, 4.0, 5.688], "face": "(100)", "cells_in_the_ending": 1, "outer_planes_before_relaxing": "AlP, InP at 2.0 Å", "on_the_relaxed_bare_face": "each element's outermost atom lies at a depth of 0.0 Å for P, 0.7 Å for Al and 2.1 Å for In", "hse06_gap_eV": 2.19, "r2scan_rvv10_gap_without_spin_orbit_coupling_eV": 1.84, "spin_orbit_coupling_included": true, "bare_ionisation_energy_eV": 5.95, "bare_electron_affinity_eV": 3.76}, "film": {"formula": "FeAs2", "space_group": "Pnnm", "lattice_lengths_A": [5.241, 5.952, 2.864], "face": "(101)", "cells_in_the_ending": 1, "outer_planes_before_relaxing": "As₂, Fe₂ at 0.4 Å, As₂ at 0.9 Å, As₂ at 2.5 Å", "on_the_relaxed_bare_face": "each element's outermost atom lies at a depth of 0.0 Å for As and 0.5 Å for Fe", "note": "The lattice lengths are the unstrained crystal's, and the bare levels the strained film's.", "hse06_gap_eV": 1.32, "r2scan_rvv10_gap_without_spin_orbit_coupling_eV": 0.52, "spin_orbit_coupling_included": true, "bare_ionisation_energy_eV": 5.4, "bare_electron_affinity_eV": 4.08}, "fit": "2 cells of FeAs₂(101) on 3 of AlInP₂(100), with [010] along [001], in 68.2 Å² and 168 atoms; the film is strained by +0.4% and −4.4% in the plane and +0.6% along its normal", "values": {"valence_offset_eV": 0.3, "conduction_offset_eV": -0.56, "work_of_separation_J_per_m2": 1.67, "shortest_distance_across_A": 2.33, "interface_dipole_eV": -0.25, "alignment": "straddling (type I), with the lower conduction edge in FeAs₂ and the higher valence edge in FeAs₂"}, "standard_errors": {}, "definitions": {"valence_offset_eV": "The film's valence edge less the substrate's.", "conduction_offset_eV": "The film's conduction edge less the substrate's.", "work_of_separation_J_per_m2": "The energy to part the interface into two relaxed slabs, with the film still strained.", "shortest_distance_across_A": "The shortest distance between an atom of the substrate and one of the film.", "interface_dipole_eV": "How far joining raises the film's levels against the substrate's, from where a common vacuum level puts them."}, "search": ["the learned potential PET-MAD, with D3's dispersion, relaxed 32 placings of 2 pairs of endings, and has a work of separation of 1.56 J/m² for this one", "AlInP₂ ends, before relaxing and in one cell of its face, in AlP, InP at 2.0 Å", "FeAs₂ ends, before relaxing and in one cell of its face, in As₂, Fe₂ at 0.4 Å, As₂ at 0.9 Å, As₂ at 2.5 Å", "AlInP₂'s indices are on its ordered cell's axes, and its (100) is the (110) face of its parent zincblende"], "other_endings": ["in the same DFT with AlInP₂ ending in InP, AlP at 2.0 Å, which ranks 0.16 J/m² behind: valence offset +0.43 eV, conduction offset −0.43 eV, dipole +0.05 eV and work of separation 1.51 J/m², with a bare ionisation energy of 5.78 eV for AlInP₂ and As–P nearest across (its joined cell's furthest atom, of P, moved 0.40 Å; less sure, for next to no gap in the joined cell and states deep in a bare slab's gap)"], "bonding": "shortest distance across 2.33 Å (As–P, the film's atom first); contacts within 1.17 times their covalent radii and 0.7 Å of both atoms' shortest: As–P 2.9 per nm² at 2.33–2.34 Å, Fe–P 2.9 per nm² at 2.36–2.47 Å, Fe–Al 2.9 per nm² at 2.42–2.63 Å, As–Al 4.4 per nm² at 2.59–2.74 Å", "structure": {"cell_A": [[0.0, 5.688, 0.0], [-11.999, 0.0, 0.0], [0.0, 0.0, 56.0]], "symbols": "In P Al P In P Al P In P Al P In P Al P In P Al P In P Al P In P Al P In P Al P In P Al P In P Al P In P Al P In P Al P In P Al P In P Al P In P Al P As As Fe Fe As As As As Fe Fe As As As As Fe Fe As As As As Fe Fe As As As As Fe Fe As As As As Fe Fe As As As As Fe Fe As As As As Fe Fe As As As As Fe Fe As As As As Fe Fe As As As As Fe Fe As As As As Fe Fe As As As As Fe Fe As As As As Fe Fe As As As As Fe Fe As As As As Fe Fe As As As As Fe Fe As As As As Fe Fe As As", "substrate_atoms": 60, "positions_from_the_learned_potential_A": [[-8.01, 5.27, 8.12], [-6.0, 3.94, 7.54], [-6.0, 2.82, 9.63], [-8.0, 1.53, 9.68], [-8.0, 5.67, 11.72], [-6.0, 4.11, 11.67], [-6.0, 2.84, 13.69], [-8.0, 1.55, 13.69], [-8.0, 0.0, 15.69], [-6.0, 4.14, 15.69], [-6.0, 2.84, 17.69], [-8.0, 1.55, 17.69], [-8.0, 0.0, 19.69], [-6.0, 4.14, 19.69], [-5.98, 2.83, 21.66], [-8.02, 1.57, 21.65], [-8.08, 5.58, 23.55], [-5.96, 4.26, 23.53], [-6.0, 3.03, 25.5], [-7.82, 1.57, 25.39], [-4.01, 5.27, 8.12], [-2.0, 3.94, 7.54], [-2.0, 2.82, 9.63], [-4.0, 1.53, 9.68], [-4.0, 5.67, 11.72], [-2.0, 4.11, 11.67], [-2.0, 2.84, 13.69], [-4.0, 1.55, 13.69], [-4.0, 0.0, 15.69], [-2.0, 4.14, 15.69], [-2.0, 2.84, 17.69], [-4.0, 1.55, 17.69], [-4.0, 0.0, 19.69], [-2.0, 4.14, 19.69], [-2.0, 2.86, 21.69], [-3.98, 1.56, 21.68], [-3.98, 0.12, 23.78], [-2.03, 4.19, 23.65], [-2.05, 3.07, 25.75], [-4.08, 1.72, 25.74], [-0.01, 5.27, 8.12], [-10.0, 3.94, 7.54], [-10.0, 2.82, 9.63], [-0.0, 1.53, 9.68], [-12.0, 5.67, 11.72], [-10.0, 4.11, 11.67], [-10.0, 2.84, 13.69], [0.0, 1.55, 13.69], [0.0, 0.0, 15.69], [-10.0, 4.14, 15.69], [-10.0, 2.84, 17.69], [0.0, 1.55, 17.69], [0.0, 0.0, 19.69], [-10.0, 4.14, 19.69], [-10.03, 2.83, 21.68], [-0.01, 1.52, 21.73], [-11.95, 5.61, 23.75], [-10.02, 3.98, 23.76], [-9.82, 2.76, 25.93], [-0.08, 1.56, 25.71], [-6.76, 3.24, 48.46], [-9.76, 2.01, 48.45], [-5.85, 1.25, 47.98], [-8.85, 4.0, 47.99], [-4.98, 4.83, 47.8], [-7.98, 0.42, 47.8], [-8.12, 3.27, 45.98], [-5.12, 1.98, 45.98], [-7.28, 1.19, 45.52], [-10.28, 4.05, 45.52], [-6.41, 4.83, 45.11], [-9.41, 0.42, 45.1], [-9.48, 3.27, 43.48], [-6.48, 1.97, 43.48], [-8.64, 1.2, 43.02], [-5.64, 4.04, 43.02], [-7.8, 4.82, 42.57], [-10.81, 0.43, 42.56], [-10.86, 3.27, 40.95], [-7.86, 1.97, 40.96], [-10.02, 1.2, 40.5], [-7.02, 4.04, 40.49], [-9.18, 4.82, 40.04], [-6.19, 0.43, 40.03], [-6.24, 3.27, 38.42], [-9.24, 1.97, 38.43], [-5.4, 1.2, 37.97], [-8.4, 4.04, 37.97], [-10.56, 4.82, 37.51], [-7.57, 0.43, 37.5], [-7.62, 3.27, 35.89], [-10.61, 1.97, 35.9], [-6.78, 1.2, 35.44], [-9.78, 4.04, 35.44], [-5.94, 4.82, 34.98], [-8.95, 0.43, 34.98], [-9.0, 3.27, 33.37], [-5.99, 1.97, 33.37], [-8.16, 1.2, 32.91], [-5.16, 4.04, 32.91], [-7.32, 4.82, 32.45], [-10.33, 0.43, 32.45], [-10.36, 3.28, 30.84], [-7.35, 1.97, 30.84], [-9.53, 1.21, 30.39], [-6.51, 4.04, 30.39], [-8.67, 4.82, 29.89], [-5.67, 0.42, 29.92], [-5.76, 3.24, 28.18], [-8.73, 1.97, 28.33], [-10.91, 1.24, 27.81], [-7.91, 4.05, 27.88], [-10.04, 4.83, 27.35], [-7.09, 0.44, 27.32], [-0.76, 3.24, 48.46], [-3.76, 2.01, 48.45], [-11.85, 1.25, 47.98], [-2.86, 4.0, 47.99], [-10.98, 4.83, 47.8], [-1.98, 0.42, 47.8], [-2.12, 3.27, 45.98], [-11.12, 1.98, 45.98], [-1.28, 1.19, 45.52], [-4.28, 4.05, 45.52], [-0.41, 4.83, 45.11], [-3.41, 0.42, 45.1], [-3.48, 3.27, 43.48], [-0.48, 1.97, 43.48], [-2.65, 1.2, 43.02], [-11.64, 4.04, 43.02], [-1.8, 4.82, 42.57], [-4.81, 0.43, 42.56], [-4.86, 3.27, 40.95], [-1.86, 1.97, 40.96], [-4.02, 1.2, 40.5], [-1.02, 4.04, 40.49], [-3.18, 4.82, 40.04], [-0.19, 0.43, 40.03], [-0.24, 3.27, 38.42], [-3.24, 1.97, 38.43], [-11.4, 1.2, 37.97], [-2.4, 4.04, 37.97], [-4.56, 4.82, 37.51], [-1.57, 0.43, 37.5], [-1.62, 3.27, 35.89], [-4.61, 1.97, 35.9], [-0.78, 1.2, 35.44], [-3.78, 4.04, 35.44], [-11.94, 4.82, 34.98], [-2.95, 0.43, 34.98], [-3.0, 3.27, 33.37], [-11.99, 1.97, 33.37], [-2.16, 1.2, 32.91], [-11.16, 4.04, 32.91], [-1.32, 4.82, 32.45], [-4.33, 0.43, 32.45], [-4.37, 3.27, 30.86], [-1.36, 1.98, 30.84], [-3.51, 1.21, 30.42], [-0.51, 4.05, 30.41], [-2.68, 4.81, 29.97], [-11.66, 0.44, 29.92], [-11.77, 3.32, 28.28], [-2.74, 1.99, 28.33], [-4.84, 1.15, 27.88], [-1.92, 4.06, 27.94], [-4.01, 4.79, 27.5], [-1.07, 0.38, 27.47]], "relaxed_positions_A": [[-8.01, 5.27, 8.12], [-6.0, 3.94, 7.54], [-6.0, 2.82, 9.63], [-8.0, 1.53, 9.68], [-8.0, 5.67, 11.72], [-6.0, 4.11, 11.67], [-6.0, 2.84, 13.69], [-8.0, 1.55, 13.69], [-8.0, 0.0, 15.69], [-6.0, 4.14, 15.69], [-6.0, 2.84, 17.69], [-8.0, 1.55, 17.69], [-8.0, 0.0, 19.69], [-6.0, 4.14, 19.69], [-5.98, 2.84, 21.67], [-8.02, 1.56, 21.66], [-8.08, 5.57, 23.54], [-5.96, 4.26, 23.57], [-6.0, 2.97, 25.51], [-7.84, 1.54, 25.41], [-4.01, 5.27, 8.12], [-2.0, 3.94, 7.54], [-2.0, 2.82, 9.63], [-4.0, 1.53, 9.68], [-4.0, 5.67, 11.72], [-2.0, 4.11, 11.67], [-2.0, 2.84, 13.69], [-4.0, 1.55, 13.69], [-4.0, 0.0, 15.69], [-2.0, 4.14, 15.69], [-2.0, 2.84, 17.69], [-4.0, 1.55, 17.69], [-4.0, 0.0, 19.69], [-2.0, 4.14, 19.69], [-2.0, 2.86, 21.7], [-3.99, 1.57, 21.68], [-3.98, 0.14, 23.77], [-2.04, 4.19, 23.67], [-2.02, 3.06, 25.76], [-4.05, 1.73, 25.75], [-0.01, 5.27, 8.12], [-10.0, 3.94, 7.54], [-10.0, 2.82, 9.63], [-0.0, 1.53, 9.68], [-12.0, 5.67, 11.72], [-10.0, 4.11, 11.67], [-10.0, 2.84, 13.69], [0.0, 1.55, 13.69], [0.0, 0.0, 15.69], [-10.0, 4.14, 15.69], [-10.0, 2.84, 17.69], [0.0, 1.55, 17.69], [0.0, 0.0, 19.69], [-10.0, 4.14, 19.69], [-10.03, 2.82, 21.69], [-0.01, 1.51, 21.73], [-11.96, 5.61, 23.73], [-10.02, 3.97, 23.79], [-9.84, 2.72, 25.96], [-0.07, 1.54, 25.71], [-6.73, 3.25, 48.49], [-9.73, 2.02, 48.48], [-5.83, 1.26, 48.01], [-8.83, 4.02, 48.02], [-4.95, 4.84, 47.83], [-7.95, 0.43, 47.83], [-8.09, 3.28, 46.01], [-5.09, 1.99, 46.01], [-7.25, 1.21, 45.54], [-10.25, 4.07, 45.54], [-6.38, 4.84, 45.14], [-9.38, 0.43, 45.13], [-9.45, 3.29, 43.51], [-6.45, 1.99, 43.51], [-8.62, 1.21, 43.05], [-5.61, 4.06, 43.05], [-7.77, 4.83, 42.59], [-10.78, 0.44, 42.59], [-10.83, 3.29, 40.98], [-7.83, 1.99, 40.98], [-9.99, 1.21, 40.52], [-6.99, 4.06, 40.52], [-9.15, 4.83, 40.07], [-6.16, 0.44, 40.06], [-6.21, 3.29, 38.45], [-9.21, 1.99, 38.45], [-5.37, 1.21, 38.0], [-8.37, 4.06, 37.99], [-10.53, 4.83, 37.54], [-7.54, 0.44, 37.53], [-7.59, 3.29, 35.92], [-10.58, 1.99, 35.93], [-6.75, 1.21, 35.47], [-9.75, 4.06, 35.47], [-5.91, 4.83, 35.01], [-8.92, 0.44, 35.0], [-8.97, 3.29, 33.39], [-5.96, 1.99, 33.4], [-8.13, 1.21, 32.94], [-5.13, 4.06, 32.94], [-7.29, 4.83, 32.48], [-10.3, 0.44, 32.47], [-10.34, 3.29, 30.86], [-7.34, 1.99, 30.87], [-9.51, 1.22, 30.41], [-6.49, 4.06, 30.39], [-8.66, 4.83, 29.95], [-5.66, 0.45, 29.95], [-5.78, 3.22, 28.2], [-8.73, 1.97, 28.35], [-10.9, 1.23, 27.86], [-7.94, 4.07, 27.89], [-10.01, 4.85, 27.4], [-7.07, 0.45, 27.34], [-0.73, 3.25, 48.49], [-3.73, 2.02, 48.48], [-11.82, 1.26, 48.01], [-2.83, 4.02, 48.02], [-10.95, 4.84, 47.83], [-1.95, 0.43, 47.83], [-2.09, 3.28, 46.01], [-11.09, 1.99, 46.01], [-1.25, 1.21, 45.54], [-4.25, 4.07, 45.54], [-0.38, 4.84, 45.14], [-3.38, 0.43, 45.13], [-3.45, 3.29, 43.51], [-0.45, 1.99, 43.51], [-2.62, 1.21, 43.05], [-11.61, 4.06, 43.05], [-1.77, 4.83, 42.59], [-4.78, 0.44, 42.59], [-4.83, 3.29, 40.98], [-1.83, 1.99, 40.98], [-3.99, 1.21, 40.52], [-0.99, 4.06, 40.52], [-3.15, 4.83, 40.07], [-0.16, 0.44, 40.06], [-0.21, 3.29, 38.45], [-3.21, 1.99, 38.45], [-11.37, 1.21, 38.0], [-2.37, 4.06, 37.99], [-4.53, 4.83, 37.54], [-1.54, 0.44, 37.53], [-1.59, 3.29, 35.92], [-4.59, 1.99, 35.93], [-0.75, 1.21, 35.47], [-3.75, 4.06, 35.47], [-11.91, 4.83, 35.01], [-2.92, 0.44, 35.0], [-2.97, 3.29, 33.39], [-11.96, 1.99, 33.4], [-2.13, 1.21, 32.94], [-11.13, 4.06, 32.94], [-1.29, 4.83, 32.48], [-4.3, 0.44, 32.47], [-4.35, 3.29, 30.88], [-1.33, 2.0, 30.87], [-3.5, 1.23, 30.43], [-0.49, 4.07, 30.42], [-2.66, 4.84, 30.02], [-11.65, 0.45, 29.95], [-11.78, 3.31, 28.27], [-2.74, 2.01, 28.34], [-4.81, 1.15, 27.91], [-1.91, 4.07, 27.95], [-3.98, 4.82, 27.57], [-1.05, 0.4, 27.49]], "largest_force_eV_per_A": 0.069}, "notes_on_the_results": {"warnings": ["Alone, the slab of FeAs₂ has states deep in its gap, as a face that isn't fully reconstructed does. Its bare levels, the dipole and the work may therefore be far from a real surface's, and so may the line-up where the crystals hardly bond.", "The joined cell has next to no gap in r²SCAN, so the offsets depend on how the states there are filled."]}, "run_times": ["structure search with the learned potential PET-MAD and D3 (168 atoms): 288 s on 16 vCPUs (AMD EPYC).", "r²SCAN+rVV10 potentials and edges of a bulk crystal in our DFT code, 2 runs (4 to 6 atoms): 5 to 11 s each on 16 vCPUs (AMD EPYC).", "HSE06 band edges of a bulk crystal in our DFT code, 2 runs (4 to 6 atoms): 7 to 8 s each on 16 vCPUs (AMD EPYC).", "r²SCAN+rVV10 relaxation of a slab in our DFT code, 5 runs (60 to 168 atoms): 40 to 1,635 s each on 16 vCPUs (AMD EPYC).", "r²SCAN+rVV10 single point of a slab in our DFT code, 5 runs (60 to 168 atoms): 27 to 389 s each on 16 vCPUs (AMD EPYC)."]}